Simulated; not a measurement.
{"property": "segregation of a dopant, solute or vacancy to a planar fault", "host": "Ta", "host_structure": "bcc", "fault": "top of the slip by 1/2[1 -1 1] on (1 1 0)", "guest": "La on a site of Ta", "series": ["Guests on sites of Ta at the top of the slip by 1/2[1 -1 1] on (1 1 0) in bcc Ta"], "definition": "A segregation energy is that of the cell with the guest at a site, less that with it at the reference, 10.6 Å from the fault's middle. A negative one means that the fault binds the guest. The crystal has slipped by 0.50 of the vector, where its energy is highest, so a negative one lowers the barrier to slip.", "method": "r²SCAN, with plane waves and PAW, in a fixed periodic cell of 108 sites, in which the faults lie 21 Å apart and the guest 9.3 Å from its images. The learned potential PET-MAD, which knows no charge, relaxed 15 starts, with the guest or its neighbours pushed off each site. r²SCAN relaxed every atom, from each ideal site, keeping each start's symmetry, with each atomic plane's centre held sideways. The plane waves faded out smoothly about a cutoff of 330 eV, with Gaussian smearing of 0.2 eV, and energies are taken to zero width. It was relaxed on 4×3×1 k-points, and its energy is on 7×6×2 (generalised). The DFT code's search for lower electronic states ran on each final structure, on the coarser mesh, and included magnetic ones. PBEsol and RPBE repeated the main sites as single points on r²SCAN's structures, at 300 and 300 eV. The structures were scaled by 0.993 for PBEsol and 1.010 for RPBE, which brings the pure host to that functional's own volume. There is no spin–orbit coupling, and no vibration or temperature. Neighbours are listed out to 3.49 Å, or to 1.22 times the nearest one's distance if that is more.", "known_errors": "These segregation energies haven't been checked against measurements. Wider or longer cells, or denser k-meshes, moved the energies of ten substitutional solutes in nonmagnetic elemental metals by 0.005 eV (5%) on average, and at most by 0.02. Larger cells weren't tried in compounds. A search with three times the starts and no symmetry changed one of 13 cases drawn at random, none of them an interstitial, by over 0.01 eV. That was Ni in TiN, by 0.06, which can leave its site in several directions. A metal's expansion is an estimate, corrected by the finer mesh's stress and a guessed stiffness, and can differ by 0.05 Å from its relaxed structure's.", "segregation_energy_on_the_site_nearest_the_fault's_middle_eV": {"r2SCAN": -0.456, "PBEsol": -0.428, "RPBE": -0.457}, "agreement": "The methods agree on the sign. They span 0.029, or 6% of their mean size.", "sites": [{"height_ang": -1.24, "segregation_energy_eV": {"r2SCAN": -0.456, "PBEsol": -0.428, "RPBE": -0.457}, "r2SCAN": {"without_the_guest": {"neighbours_ang": "6 Ta at 2.863, 2 Ta at 2.870, 2 Ta at 3.305, 2 Ta at 3.312", "bader_charge_e": -0.02}, "neighbours_ang": "1 Ta at 2.892, 1 Ta at 2.899, 1 Ta at 2.924, 1 Ta at 2.935, 1 Ta at 3.010, 1 Ta at 3.015, 1 Ta at 3.031, 1 Ta at 3.055, 1 Ta at 3.354, 1 Ta at 3.370, 1 Ta at 3.416, 1 Ta at 3.437", "move_off_the_site_ang": 0.11, "bader_charge_e": 0.32, "segregation_on_the_coarser_mesh_eV": -0.47}}, {"height_ang": -3.59, "segregation_energy_eV": {"r2SCAN": 0.04, "PBEsol": 0.064, "RPBE": 0.031}, "r2SCAN": {"without_the_guest": {"neighbours_ang": "2 Ta at 2.848, 4 Ta at 2.862, 2 Ta at 2.870, 2 Ta at 3.292, 2 Ta at 3.305, 2 Ta at 3.312", "bader_charge_e": 0.02}, "neighbours_ang": "2 Ta at 2.896, 2 Ta at 2.942, 2 Ta at 2.949, 2 Ta at 3.008, 1 Ta at 3.298, 1 Ta at 3.307, 2 Ta at 3.334, 2 Ta at 3.400", "move_off_the_site_ang": 0.06, "bader_charge_e": 0.18, "segregation_on_the_coarser_mesh_eV": 0.02}}, {"height_ang": -5.91, "segregation_energy_eV": {"r2SCAN": 0.099}, "r2SCAN": {"without_the_guest": {"neighbours_ang": "2 Ta at 2.848, 4 Ta at 2.862, 2 Ta at 2.867, 2 Ta at 3.292, 4 Ta at 3.307", "bader_charge_e": 0.01}, "neighbours_ang": "3 Ta at 2.935, 2 Ta at 2.941, 1 Ta at 2.947, 2 Ta at 2.954, 2 Ta at 3.333, 2 Ta at 3.342, 1 Ta at 3.352, 1 Ta at 3.359", "move_off_the_site_ang": 0.03, "bader_charge_e": 0.14, "segregation_on_the_coarser_mesh_eV": 0.113}}, {"height_ang": -8.25, "segregation_energy_eV": {"r2SCAN": 0.006}, "r2SCAN": {"without_the_guest": {"neighbours_ang": "6 Ta at 2.862, 2 Ta at 2.867, 6 Ta at 3.306", "bader_charge_e": 0.0}, "neighbours_ang": "4 Ta at 2.942, 2 Ta at 2.948, 2 Ta at 2.966, 3 Ta at 3.340, 1 Ta at 3.343, 2 Ta at 3.362", "move_off_the_site_ang": 0.02, "bader_charge_e": 0.15, "segregation_on_the_coarser_mesh_eV": 0.006}}, {"height_ang": -10.59, "role": "the reference", "stands_at_eV": 0.0, "r2SCAN": {"without_the_guest": {"neighbours_ang": "8 Ta at 2.862, 6 Ta at 3.305", "bader_charge_e": 0.0}, "neighbours_ang": "4 Ta at 2.946, 4 Ta at 2.951, 2 Ta at 3.339, 4 Ta at 3.349", "move_off_the_site_ang": 0.0, "bader_charge_e": 0.14}}], "change_in_the_fault's_energy_for_each_percent_of_those_sites_mJ_per_m2": {"about": "It's an estimate for dilute guests spread at random, with no segregation. One part sums the energies on the 6 atomic planes of Ta nearest the fault, and is uncertain by about 0.7, from the reference alone. The other is from the fault's own stress, as each per cent changes the lattice by +0.145%, taken as alike along all axes.", "r2SCAN": -11.5, "its_parts": {"from_the_sites": -13.2, "from_the_lattice": 1.7}}, "relaxation_volume_at_the_reference_from_the_cell's_pressure_r2SCAN_ang3": 7.9, "clean_fault_r2SCAN": {"energy_mJ_per_m2": 765, "expansion_along_the_normal_ang": 0.14, "volume_for_each_site_ang3": 18.17}, "perfect_crystal_r2SCAN": {"space_group": "Im-3m (229)", "unstrained_cell_to_which_the_indices_refer": {"a_ang": 3.305, "b_ang": 3.305, "c_ang": 3.305, "alpha": 90.0, "beta": 90.0, "gamma": 90.0}, "bulk_modulus_at_fixed_shape_and_sites_GPa": 200}, "structures_r2SCAN": {"about": "The atoms are those nearest the guest, in Å from it, with z along the fault's normal.", "cell_ang": [[7.633, -5.397, 0.0], [1.908, 10.794, 0.0], [-1.431, 0.0, 21.175]], "at_a_height_of_-1.24_ang": ["La 0.000 0.000 0.000", "Ta 1.478 0.032 2.486", "Ta -1.495 0.008 2.484", "Ta 2.922 0.016 -0.101", "Ta -2.933 0.013 -0.101", "Ta -0.980 -1.339 -2.511", "Ta 0.965 1.371 -2.506", "Ta 0.953 -2.874 -0.126", "Ta -0.967 2.896 -0.118", "Ta -1.946 -2.730 -0.117", "Ta 1.927 2.762 -0.111", "Ta 1.925 -1.355 -2.475", "Ta -1.942 1.385 -2.474", "Ta -0.502 -2.718 2.398", "Ta 0.485 2.747 2.403", "Ta 2.359 -2.661 2.366", "Ta -2.377 2.693 2.369", "Ta 3.811 -2.685 -0.114", "Ta -0.008 -4.032 -2.478", "Ta 3.811 1.353 -2.477", "Ta -3.824 -1.325 -2.480", "Ta -0.006 4.057 -2.474", "Ta -0.007 0.015 -4.781", "Ta -3.357 -2.692 2.379", "Ta 3.347 2.712 2.382", "Ta -4.316 0.021 2.387", "Ta 0.468 -1.336 4.750", "Ta -0.483 1.360 4.753"], "at_the_reference": ["La 0.000 0.000 0.000", "Ta 2.944 0.001 -0.002", "Ta -2.944 -0.001 0.002", "Ta -0.983 2.778 0.000", "Ta 0.983 -2.778 0.000", "Ta 0.977 1.385 2.416", "Ta -0.977 -1.385 -2.416", "Ta 0.981 1.384 -2.416", "Ta -0.981 -1.384 2.416", "Ta 1.926 2.727 0.000", "Ta -1.926 -2.727 0.000", "Ta -1.927 1.363 -2.372", "Ta 1.927 -1.363 2.372", "Ta -1.930 1.365 2.374", "Ta 1.930 -1.365 -2.374", "Ta 3.816 -2.699 0.000", "Ta 3.813 1.345 2.348", "Ta 3.813 1.347 -2.347", "Ta -3.813 -1.347 2.347", "Ta -3.813 -1.345 -2.348", "Ta 0.000 4.048 2.347", "Ta -0.002 4.048 -2.347", "Ta 0.002 -4.048 2.347", "Ta 0.000 -4.048 -2.347", "Ta -0.001 0.000 -4.695", "Ta 0.001 0.000 4.695"]}, "run_times": ["r²SCAN relaxation of the perfect crystal, in the DFT code (1 atoms): 18 s on 8 vCPUs (AMD EPYC).", "r²SCAN single points of the perfect crystal, in the DFT code (9 atoms): 131 s on 8 vCPUs (AMD EPYC).", "r²SCAN relaxations and single points along a slip, in the DFT code (9 atoms): 742 s on 16 vCPUs (AMD EPYC).", "a search of a guest's sites and forms on the learned potential PET-MAD (108 atoms): 46 s on 16 vCPUs (AMD EPYC).", "r²SCAN runs of the wide cell without a guest, in the DFT code, 2 runs (108 atoms): 455 to 974 s each on 16 vCPUs (AMD EPYC, AMD EPYC 9755).", "r²SCAN relaxation and single point of a guest at one site, in the DFT code, 4 runs (108 atoms): 81 to 86 s each on one H100.", "r²SCAN relaxation and single point of a guest at one site, in the DFT code (108 atoms): 2,766 s on 16 vCPUs (AMD EPYC).", "PBEsol search for the perfect crystal's volume, in the DFT code (1 atoms): 7 s on 8 vCPUs (AMD EPYC).", "PBEsol single points on r²SCAN's structures, in the DFT code, 3 runs (108 atoms): 1,162 to 1,966 s each on 16 vCPUs (AMD EPYC, Intel Xeon).", "RPBE search for the perfect crystal's volume, in the DFT code (1 atoms): 6 s on 8 vCPUs (AMD EPYC).", "RPBE single points on r²SCAN's structures, in the DFT code (108 atoms): 1,364 s on 16 vCPUs (Intel Xeon).", "RPBE single points on r²SCAN's structures, in the DFT code, 2 runs (108 atoms): 36 s each on one H100."]}